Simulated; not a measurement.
{"series": "Adsorption of NF3 on bare oxides", "what_changes": "the oxide", "about": "These values are gathered from the members' own records, and the series may have further members that aren't given here. A pair of members is compared in the methods that have both. The methods disagree on it if two put it in opposite orders, each by more than any stated margin, and it's otherwise too close to tell if one is within that margin. Signs are counted likewise. A percentage is null where the mean size is within the margin. Agreement between methods doesn't show that they're right.", "quantities": [{"quantity": "adsorption energy, in eV", "methods_and_checks": ["Plane-wave PAW DFT, with one adsorbate in a periodic slab's cell. A learned potential proposed the poses, r²SCAN+rVV10 relaxed the best, and the other functionals took its lowest structure, which they relaxed again on metals and left as it was elsewhere, so another form may be lower in them. Each value is for the lowest structure found in which the adsorbate stays whole, counted from the clean slab and the free adsorbate, and is negative for binding. A member that reacted in every start, or in effect in its lowest structure, is missing. Reactions weren't searched for and no barrier was calculated, so a member with no remark on a lower product may be only metastable too. Members can also differ in their cell, as each one's coverage shows, and unlike surfaces in their slab's thickness and in how fully they're ended."], "members": [{"member": "bare MgO(100)", "note": "0.7 per nm²; N bonded to the surface's Mg at 2.49 Å; the search also met a lower product of a reaction, at -1.66 eV in r²SCAN+rVV10; its class is unchecked against measurements", "r²SCAN+rVV10": -0.33, "rev-vdW-DF2": -0.22, "RPBE-D3": -0.19, "HSE06-D3": -0.29, "ωB97M-V": -0.31}, {"member": "bare α-Al₂O₃(0001)", "note": "0.7 per nm²; N bonded to the surface's Al at 2.15 Å; the search also met a lower product of a reaction, at -6.69 eV in r²SCAN+rVV10; its class is unchecked against measurements", "r²SCAN+rVV10": -0.6, "rev-vdW-DF2": -0.46, "RPBE-D3": -0.34, "HSE06-D3": -0.56, "ωB97M-V": -0.57}, {"member": "bare α-quartz SiO₂(0001), closed by siloxane bridges", "note": "0.7 per nm²; no bond to the surface; its class is unchecked against measurements", "r²SCAN+rVV10": -0.2, "rev-vdW-DF2": -0.14, "RPBE-D3": -0.1, "HSE06-D3": -0.12, "ωB97M-V": -0.18}, {"member": "bare anatase TiO₂(101)", "note": "0.9 per nm²; N bonded to the surface's Ti at 2.52 Å; the search also met a lower product of a reaction, at -4.71 eV in r²SCAN+rVV10; its class is unchecked against measurements", "r²SCAN+rVV10": -0.44, "rev-vdW-DF2": -0.3, "RPBE-D3": -0.16, "HSE06-D3": -0.35, "ωB97M-V": -0.43}, {"member": "bare Cu₂O(111)", "note": "0.8 per nm²; N bonded to the surface's Cu at 1.92 Å; counted from another form of the clean slab, 0.11 eV below its first in r²SCAN+rVV10; the search also met a lower product of a reaction, at -3.66 eV in r²SCAN+rVV10; its class is unchecked against measurements", "r²SCAN+rVV10": -0.63, "rev-vdW-DF2": -0.46, "RPBE-D3": -0.32, "HSE06-D3": -0.44, "ωB97M-V": -0.56}, {"member": "bare wurtzite ZnO(10-10)", "note": "0.7 per nm²; N partly bonded to the surface's Zn at 2.36 Å; the search also met a lower product of a reaction, at -2.95 eV in r²SCAN+rVV10; its class is unchecked against measurements", "r²SCAN+rVV10": -0.42, "rev-vdW-DF2": -0.26, "RPBE-D3": -0.17, "HSE06-D3": -0.3, "ωB97M-V": -0.38}, {"member": "bare β-Ga₂O₃(010)", "note": "0.7 per nm²; N partly bonded to the surface's Ga at 2.44 Å; counted from a metastable form of the clean slab; the search also met a lower product of a reaction, at -7.70 eV in r²SCAN+rVV10; its class is unchecked against measurements", "r²SCAN+rVV10": -0.53, "rev-vdW-DF2": -0.31, "RPBE-D3": -0.13, "HSE06-D3": -0.36, "ωB97M-V": -0.48}, {"member": "bare bixbyite Y₂O₃(111)", "note": "0.5 per nm²; N bonded to the surface's Y at 2.83 Å; the search also met a lower product of a reaction, at -6.41 eV in r²SCAN+rVV10; its class is unchecked against measurements", "r²SCAN+rVV10": -0.51, "rev-vdW-DF2": -0.37, "RPBE-D3": -0.21, "HSE06-D3": -0.37, "ωB97M-V": -0.47}, {"member": "bare monoclinic ZrO₂(-111)", "note": "0.8 per nm²; N bonded to the surface's Zr at 2.66 Å; the search also met a lower product of a reaction, at -6.00 eV in r²SCAN+rVV10; its class is unchecked against measurements", "r²SCAN+rVV10": -0.48, "rev-vdW-DF2": -0.33, "RPBE-D3": -0.19, "HSE06-D3": -0.38, "ωB97M-V": -0.47}, {"member": "bare bixbyite In₂O₃(111)", "note": "0.6 per nm²; N partly bonded to the surface's In at 2.75 Å; the search also met a lower product of a reaction, at -6.44 eV in r²SCAN+rVV10; its class is unchecked against measurements", "r²SCAN+rVV10": -0.45, "rev-vdW-DF2": -0.27, "RPBE-D3": -0.15, "HSE06-D3": -0.29, "ωB97M-V": -0.42}, {"member": "bare rutile SnO₂(110)", "note": "0.8 per nm²; N partly bonded to the surface's Sn at 2.58 Å; the search also met a lower product of a reaction, at -6.47 eV in r²SCAN+rVV10; its class is unchecked against measurements", "r²SCAN+rVV10": -0.57, "rev-vdW-DF2": -0.36, "RPBE-D3": -0.2, "HSE06-D3": -0.45, "ωB97M-V": -0.58}, {"member": "bare hexagonal La₂O₃(0001)", "note": "0.8 per nm²; N bonded to the surface's La at 2.92 Å; the search also met a lower product of a reaction, at -6.75 eV in r²SCAN+rVV10; its class is unchecked against measurements", "r²SCAN+rVV10": -0.33, "rev-vdW-DF2": -0.24, "RPBE-D3": -0.15, "HSE06-D3": -0.3, "ωB97M-V": -0.33}, {"member": "bare monoclinic HfO₂(-111)", "note": "0.8 per nm²; N bonded to the surface's Hf at 2.58 Å; the search also met a lower product of a reaction, at -6.27 eV in r²SCAN+rVV10; its class is unchecked against measurements", "r²SCAN+rVV10": -0.51, "rev-vdW-DF2": -0.35, "RPBE-D3": -0.2, "HSE06-D3": -0.41, "ωB97M-V": -0.5}], "agreement": {"margin": 0.05, "all methods": {"on_each_member's_sign": {"agree": 13, "disagree": 0}, "on_each_pair's_order": {"agree": 27, "disagree": 1, "too_close_to_tell": 50}}, "rev-vdW-DF2 against r²SCAN+rVV10": {"on_each_member's_sign": {"agree": 13, "disagree": 0}, "on_each_pair's_order": {"agree": 52, "disagree": 0, "too_close_to_tell": 26}, "mean_difference": 0.148, "mean_absolute_difference_as_percent_of_the_mean_size": 32.2, "mean_absolute_difference_in_changes_between_members_as_percent_of_their_mean_size": 36.7}, "RPBE-D3 against r²SCAN+rVV10": {"on_each_member's_sign": {"agree": 13, "disagree": 0}, "on_each_pair's_order": {"agree": 30, "disagree": 1, "too_close_to_tell": 47}, "mean_difference": 0.268, "mean_absolute_difference_as_percent_of_the_mean_size": 58.2, "mean_absolute_difference_in_changes_between_members_as_percent_of_their_mean_size": 69.2}, "HSE06-D3 against r²SCAN+rVV10": {"on_each_member's_sign": {"agree": 13, "disagree": 0}, "on_each_pair's_order": {"agree": 53, "disagree": 0, "too_close_to_tell": 25}, "mean_difference": 0.106, "mean_absolute_difference_as_percent_of_the_mean_size": 23.0, "mean_absolute_difference_in_changes_between_members_as_percent_of_their_mean_size": 43.4}, "ωB97M-V against r²SCAN+rVV10": {"on_each_member's_sign": {"agree": 13, "disagree": 0}, "on_each_pair's_order": {"agree": 58, "disagree": 0, "too_close_to_tell": 20}, "mean_difference": 0.0246, "mean_absolute_difference_as_percent_of_the_mean_size": 5.7, "mean_absolute_difference_in_changes_between_members_as_percent_of_their_mean_size": 18.3}}}]}